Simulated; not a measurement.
{"formula": "Y4AuO7", "space_group": "C2/m", "property": "Bader charges", "method": {"name": "r²SCAN, with Bader's analysis of the density", "program": "our DFT code", "known_error": "In our tests on over 100 crystals, our DFT code's and VASP's mean charges of an element differed by 0.01 e in the median, and by about 0.3 e at most, in perchlorates, where our DFT code's match a calculation with all the electrons."}, "notes": ["Sites are numbered by element in the order of the structure's list, and are given only where an element's atoms differ by 0.05 e or more.", "A Bader charge is not an oxidation state: in a salt it's usually smaller, and in an alloy it also counts how the atoms share the space.", "Our own script averages the atoms' charges, and gives any maximum of the density on a bond between two like atoms of a non-metal or metalloid to those atoms.", "Electrons between the atoms, as in an electride, count as an atom's unless the density has a maximum there.", "The values leave out spin–orbit coupling."], "structure": {"cell": {"a": 12.364, "b": 4.09, "c": 9.011, "beta": 133.69}, "sites": [["Y", "4i", 0.2475, 0, 0.8338], ["Y", "4i", 0.4092, 0, 0.5943], ["Au", "2a", 0, 0, 0], ["O", "2b", 0, 0.5, 0], ["O", "4i", 0.0928, 0, 0.8784], ["O", "4i", 0.2002, 0, 0.5496], ["O", "4i", 0.3616, 0, 0.3039]], "relaxed_in": "r²SCAN", "starting_structure": "a guess, made by putting other elements into a structure that a learned potential had relaxed, and scaling its cell"}, "values": {"mean_charges_e": {"Y": 2.21, "Au": 0.71, "O": -1.37}, "charges_of_unlike_sites_e": {"O1": -1.19, "O2": -1.3, "O3": -1.44, "O4": -1.44}, "mean_basin_volumes_Å3": {"Y": 12.8, "Au": 18.3, "O": 13.6}}, "ground_state": {"method": "r²SCAN", "program": "our DFT code", "energy_above_hull_meV_per_atom": 174, "magnetic_order": "none"}, "notes_on_the_results": {"notes": ["The remaining notes are on the crystal's structure and ground state.", "The ground state's Fermi level lies about 2.2 eV above a gap of about 0.4 eV, with 1 electron between them for every 12 atoms, and about 0.9 eV below a gap of about 0.6 eV, with 1 hole between them for every 12 atoms."]}, "run_times": {"this_property": ["Our DFT code, r²SCAN single point with Bader charges (12 atoms, 576 k-points): 18 s on 16 vCPUs (AMD EPYC)."]}}